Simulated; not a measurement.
{"formula": "Sn3As2Te6", "space_group": "R-3m", "property": "effective masses", "method": {"name": "r²SCAN+rVV10 without spin–orbit coupling or phonons, as the bare bands' conductivity masses, averaged over each edge's carriers at 300 K", "program": "The DFT code and BoltzTraP2 26.3.1", "known_error": "Our tests don't cover masses that fail their checks, or that are from a gap under 0.1 eV."}, "caution": "Some of these results are doubtful; see the notes after them.", "structure": {"cell": {"a": 4.28, "c": 62.025}, "sites": [["Sn", "3a", 0, 0, 0], ["Sn", "6c", 0, 0, 0.2711], ["As", "6c", 0, 0, 0.4547], ["Te", "6c", 0, 0, 0.0923], ["Te", "6c", 0, 0, 0.1886], ["Te", "6c", 0, 0, 0.3642]], "relaxed_in": "r²SCAN+rVV10", "starting_structure": "a guess, made by putting other elements into another crystal's structure, and relaxing or resizing it with learned potentials"}, "values": {"electron_mass_mₑ": null, "hole_mass_mₑ": null}, "ground_state": {"method": "r²SCAN+rVV10", "program": "dft", "energy_above_hull_meV_per_atom": 34, "magnetic_order": "none"}, "notes_on_the_results": {"notes": ["Carrier masses, by BoltzTraP2 on the DFT code's bands in r²SCAN+rVV10 without spin–orbit coupling, whose gap is 0.06 eV. They are averaged over the carriers in all of a band edge's valleys at 300 K, with one relaxation time. Below, k is in the reciprocal axes of the conventional cell. The figures in these notes are only a guide, and aren't given as values.", "Electrons, whose edge lies at a point near k = (0.05, 0.05, 1.5): 0.084 mₑ in the ab plane and 0.80 along c, with a harmonic mean of 0.12. Their band comes within 0.02 eV of that edge at a point near k = (0.07, 0.07, 0). Their density-of-states mass, with all bands and valleys, is 0.85 mₑ. At the edge's own wavevector, the next band lies 0.36 eV higher. Among the states within 0.1 eV of the edge, that vertical distance falls to about 0.07 eV.", "Holes, whose edge lies at a point near k = (0.06, 0, 0.49): 0.060 mₑ in the ab plane and 0.35 along c, with a harmonic mean of 0.082. Their band comes within 0.02 eV of that edge at the zone-boundary point k = (0, 0, 1.5). Their density-of-states mass, with all bands and valleys, is 0.36 mₑ. At the edge's own wavevector, the next band lies 0.65 eV lower. Among the states within 0.1 eV of the edge, that vertical distance falls to about 0.31 eV.", "The interpolation failed our checks on a uniform k-mesh of 196 points, so these masses are from one of 1,323, with any finer points near the band edges.", "With a gap under 0.1 eV the masses are unsure, since a slight error in the levels could close it, or change a light mass greatly.", "These masses aren't settled, since they fail our usual checks: an interpolated band edge lies 28 meV from the calculated one.", "The remaining notes are on the crystal's structure and ground state.", "In r²SCAN+rVV10, a gap as narrow as this crystal's is often half the real one, or less.", "Spin–orbit coupling takes the ground state's density of states at the Fermi level from 0.00 to 0.03 per eV per atom."]}, "run_times": {"this_property": ["r²SCAN+rVV10 single point with band energies, 4 runs (11 atoms, 100 k-points): from 8 s (bands at 2 k-points) to 16 s (bands at 24 k-points) on 4 vCPUs (AMD EPYC), summing to 40 s.", "r²SCAN+rVV10 single point with band energies, 26 runs (11 atoms, 100 k-points): from 12 s (bands at 52 k-points) to 92 s (bands at 1,521 k-points) on 16 vCPUs, summing to 19 min.", "BoltzTraP2, band interpolation and Boltzmann transport (11 atoms, 5 bands, 662 irreducible k-points): 19 s on 4 vCPUs (AMD EPYC).", "BoltzTraP2, band interpolation and Boltzmann transport, 2 runs (11 atoms, 5 bands): 80 s (1,881 irreducible k-points) and 8.3 min (5,253 irreducible k-points) on 32 vCPUs.", "Together these used 10 vCPU-hours."]}}